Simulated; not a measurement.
{"material": "R-3m Bi₂Te₃(0001) on I4₁/a SrWO₄(001)", "family": "junctions of semiconductors and insulators", "design": {"substrate": "SrWO4", "film": "Bi2Te3", "fit": 1}, "method": "One abrupt interface between two stoichiometric slabs in vacuum, at 0 K, with the film strained to the substrate. Indices are on the axes of each space group's standard setting. Each crystal was relaxed beforehand in r²SCAN+rVV10 in VASP. The learned potential PET-MAD ranked its faces and endings, and with D3 chose the arrangement, and but for magnetic metals and some other magnets set the film's thinning and inner displacements and each slab's far face, which DFT holds as they are. r²SCAN+rVV10 in our DFT code (PAW, 480 eV, dipole correction) relaxed up to 6 Å on each side of the interface, and the same atoms of each slab alone, for up to three pairs of endings. The values are those of the pair with the highest work of separation less the cost of its two cuts, which is the potential's less what the bare slabs gain in DFT. Band edges are those of the unstrained bulk crystals in HSE06, plus any spin–orbit shift, lined up by the atoms' potentials in each slab's middle, and followed to the interface along any field there. The spin–orbit shifts of Bi₂Te₃ are HSE06's own, on that build. They're how far the whole zone's edges move, against the mean potential, when the coupling is turned on. The spin–orbit shifts of SrWO₄ are from r²SCAN in VASP.", "check_against_measurements": {"summary": "The valence offsets were compared with published measurements on 103 pairs, whatever face was measured, and the conduction offsets on 40, many of them derived from measured gaps. They were 0.91 and 0.93 eV off (root mean square). Half of the valence offsets were within 0.38 eV, but 19 missed by over 1 eV, and the worst by 3.9 eV. Sorted afterwards, those with a face that is said to be made neutral by a partly filled plane, or with a warning of a field, did no better than predicting no change, and those with a gap of over 6 eV were about 1.2 eV off. The work and the dipole are unchecked. About a fifth of the library was added after this comparison: most of its magnets, ordered alloys and semimetals, every crystal of over 24 atoms, and those with Pr, Nd or a noble gas.", "properties": {"valence offset": {"bar": "missed, with a mean error in a change of 0.92 eV, against a bar of 0.35 and 1.76 for predicting no change", "least_change_taken_as_resolved": "0.95 eV"}, "conduction offset": {"bar": "missed, with a mean error in a change of 0.70 eV, against a bar of 0.35 and 1.42 for predicting no change", "least_change_taken_as_resolved": "0.95 eV"}}}, "known_limit": "Our DFT code often warns that a k-mesh, which is shifted off Γ, lacks the crystal's symmetry. For 107 bulk crystals with that warning, the HSE06 gaps were within 0.1 eV of VASP's. Its effect on the slabs is untested.", "warnings": ["Nothing tests how far the two crystals would react in time, or whether this interface could be grown. Other faces, endings or oxygen contents can give very different values."], "caution": "Some of these results are doubtful; see the notes after them.", "substrate": {"formula": "SrWO4", "space_group": "I4_1/a", "lattice_lengths_A": [5.406, 5.406, 11.843], "face": "(001)", "cells_in_the_ending": 1, "outer_planes_before_relaxing": "O₂, SrW at 1.0 Å, O₂ at 2.0 Å, O₂ at 3.0 Å", "on_the_relaxed_bare_face": "each element's outermost atom lies at a depth of 0.0 Å for O, 0.9 Å for Sr and 1.0 Å for W", "hse06_gap_eV": 5.95, "r2scan_rvv10_gap_without_spin_orbit_coupling_eV": 4.91, "spin_orbit_coupling_included": true, "bare_ionisation_energy_eV": 8.27, "bare_electron_affinity_eV": 2.32}, "film": {"formula": "Bi2Te3", "space_group": "R-3m", "lattice_lengths_A": [4.393, 4.393, 31.582], "face": "(0001)", "cells_in_the_ending": 1, "outer_planes_before_relaxing": "Te, Bi at 1.7 Å", "on_the_relaxed_bare_face": "each element's outermost atom lies at a depth of 0.0 Å for Te and 1.7 Å for Bi", "note": "The lattice lengths are the unstrained crystal's, and the bare levels the strained film's.", "hse06_gap_eV": 0.08, "r2scan_rvv10_gap_without_spin_orbit_coupling_eV": 0.72, "spin_orbit_coupling_included": true, "bare_ionisation_energy_eV": 5.4, "bare_electron_affinity_eV": 5.32}, "fit": "5 cells of Bi₂Te₃(0001) on 3 of SrWO₄(001), with [10-10] along [110], in 87.7 Å² and 201 atoms; the film is strained by +4.4% and +0.5% in the plane and −3.0% along its normal", "values": {"valence_offset_eV": 2.69, "conduction_offset_eV": -3.18, "work_of_separation_J_per_m2": 0.27, "shortest_distance_across_A": 3.17, "interface_dipole_eV": -0.18, "alignment": "straddling (type I), with the lower conduction edge in Bi₂Te₃ and the higher valence edge in Bi₂Te₃"}, "standard_errors": {}, "definitions": {"valence_offset_eV": "The film's valence edge less the substrate's.", "conduction_offset_eV": "The film's conduction edge less the substrate's.", "work_of_separation_J_per_m2": "The energy to part the interface into two relaxed slabs, with the film still strained.", "shortest_distance_across_A": "The shortest distance between an atom of the substrate and one of the film.", "interface_dipole_eV": "How far joining raises the film's levels against the substrate's, from where a common vacuum level puts them."}, "search": ["the learned potential PET-MAD, with D3's dispersion, relaxed 32 placings, and has a work of separation of 0.27 J/m² for this one", "SrWO₄ ends, before relaxing and in one cell of its face, in O₂, SrW at 1.0 Å, O₂ at 2.0 Å, O₂ at 3.0 Å", "Bi₂Te₃ ends, before relaxing and in one cell of its face, in Te, Bi at 1.7 Å"], "other_endings": [], "bonding": "shortest distance across 3.17 Å (Te–O, the film's atom first); contacts within 1.17 times their covalent radii and 0.7 Å of both atoms' shortest: Te–Sr 2.3 per nm² at 3.65–3.66 Å", "structure": {"cell_A": [[5.406, 5.406, 0.0], [-10.812, 5.406, 0.0], [0.0, 0.0, 64.0]], "symbols": "O O Sr W O O O O Sr W O O O O Sr W O O O O Sr W O O O O Sr W O O O O Sr W O O O O Sr W O O O O Sr W O O O O Sr W O O O O Sr W O O O O Sr W O O O O Sr W O O O O Sr W O O O O Sr W O O O O Sr W O O O O Sr W O O O O Sr W O O O O Sr W O O O O Sr W O O O O Sr W O O O O Sr W O O Te Bi Te Bi Te Te Bi Te Bi Te Te Bi Te Bi Te Te Bi Te Bi Te Te Bi Te Bi Te Te Bi Te Bi Te Te Bi Te Bi Te Te Bi Te Bi Te Te Bi Te Bi Te Te Bi Te Bi Te Te Bi Te Bi Te Te Bi Te Bi Te Te Bi Te Bi Te Te Bi Te Bi Te Te Bi Te Bi Te", "substrate_atoms": 126, "positions_from_the_learned_potential_A": [[-4.56, 9.64, 6.99], [-0.86, 6.59, 6.99], [-2.71, 8.11, 7.94], [-5.41, 5.41, 7.99], [-6.7, 4.53, 8.91], [-4.12, 6.28, 8.91], [-4.14, 8.92, 9.9], [-1.27, 7.3, 9.9], [-8.11, 5.41, 10.87], [-0.0, 8.11, 10.86], [-6.19, 3.96, 11.86], [-4.63, 6.86, 11.86], [-1.93, 6.84, 12.86], [-3.48, 9.38, 12.86], [-5.41, 5.41, 13.85], [-2.7, 8.11, 13.85], [-3.98, 7.33, 14.83], [-6.84, 3.48, 14.83], [-1.43, 6.18, 15.82], [-3.98, 10.04, 15.82], [-5.41, 8.11, 16.81], [-2.7, 5.41, 16.81], [-3.48, 6.68, 17.79], [-7.33, 4.13, 17.79], [-4.63, 9.54, 18.78], [-0.78, 6.68, 18.78], [-2.7, 8.11, 19.77], [-5.41, 5.41, 19.77], [-6.68, 4.63, 20.76], [-4.13, 6.18, 20.76], [-4.16, 8.88, 21.77], [-1.25, 7.33, 21.75], [-8.12, 5.39, 22.73], [0.0, 8.11, 22.75], [-6.22, 3.97, 23.72], [-4.58, 6.85, 23.73], [-1.82, 6.82, 24.66], [-3.56, 9.41, 24.73], [-5.4, 5.38, 25.68], [-2.7, 8.08, 25.6], [-3.86, 7.21, 26.61], [-6.92, 3.48, 26.63], [0.85, 4.23, 6.99], [-6.26, 6.59, 6.99], [2.7, 2.7, 7.94], [5.4, 5.41, 7.99], [4.11, 4.53, 8.91], [-9.52, 6.28, 8.91], [1.27, 3.52, 9.9], [-6.68, 7.3, 9.9], [2.7, 5.41, 10.87], [-5.41, 8.11, 10.86], [-6.19, 9.36, 11.86], [0.78, 1.45, 11.86], [-7.33, 6.84, 12.86], [1.93, 3.98, 12.86], [0.0, 0.0, 13.85], [2.7, 2.7, 13.85], [1.43, 1.93, 14.83], [-6.84, 8.89, 14.83], [-6.84, 6.18, 15.82], [1.43, 4.63, 15.82], [0.0, 2.7, 16.81], [-8.11, 5.41, 16.81], [-8.89, 6.68, 17.79], [3.48, 4.13, 17.79], [0.78, 4.13, 18.78], [-6.18, 6.68, 18.78], [2.7, 2.7, 19.77], [0.0, 0.0, 19.77], [4.13, 4.63, 20.76], [-9.54, 6.18, 20.76], [1.26, 3.49, 21.77], [-6.66, 7.33, 21.76], [2.72, 5.42, 22.73], [-5.41, 8.1, 22.77], [-6.22, 9.37, 23.74], [0.83, 1.45, 23.74], [-7.22, 6.81, 24.66], [1.84, 4.01, 24.67], [-10.8, 5.4, 25.72], [-8.09, 8.11, 25.55], [1.55, 1.87, 26.58], [-6.92, 8.94, 26.58], [-4.56, 4.23, 6.99], [-0.86, 1.18, 6.99], [-2.71, 2.7, 7.94], [-0.0, 5.41, 7.99], [-1.3, 4.53, 8.91], [1.29, 6.28, 8.91], [-4.14, 3.52, 9.9], [-1.27, 1.89, 9.9], [-2.71, 5.41, 10.87], [-0.0, 2.7, 10.86], [-0.78, 3.96, 11.86], [0.78, 6.86, 11.86], [-1.93, 1.43, 12.86], [-3.48, 3.98, 12.86], [0.0, 5.41, 13.85], [-2.7, 2.7, 13.85], [1.43, 7.33, 14.83], [-1.43, 3.48, 14.83], [-1.43, 0.78, 15.82], [-3.98, 4.63, 15.82], [0.0, 8.11, 16.81], [2.7, 5.41, 16.81], [1.93, 6.68, 17.79], [-1.93, 4.13, 17.79], [-4.63, 4.13, 18.78], [-0.78, 1.27, 18.78], [-2.7, 2.7, 19.77], [0.0, 5.41, 19.77], [-1.27, 4.63, 20.76], [1.27, 6.18, 20.76], [-4.15, 3.48, 21.75], [-1.24, 1.93, 21.77], [-2.7, 5.41, 22.72], [0.01, 2.71, 22.77], [-0.81, 3.97, 23.74], [0.83, 6.85, 23.72], [-1.82, 1.41, 24.72], [-3.56, 4.0, 24.67], [0.01, 5.44, 25.68], [-2.69, 2.73, 25.6], [1.53, 7.32, 26.62], [-1.52, 3.59, 26.61], [2.14, 5.37, 57.01], [-4.01, 2.46, 55.36], [-1.52, 1.71, 53.33], [2.05, 5.28, 51.35], [-4.1, 2.38, 49.69], [-1.52, 1.71, 46.77], [-2.26, 4.22, 45.11], [-4.07, 2.4, 43.12], [-1.56, 1.68, 41.13], [-2.3, 4.18, 39.47], [-4.05, 2.43, 36.56], [-1.54, 1.7, 34.89], [1.98, 5.3, 32.92], [-4.12, 2.31, 30.83], [-1.55, 1.51, 29.25], [-1.11, 8.61, 57.01], [-7.26, 5.7, 55.36], [-4.76, 4.95, 53.33], [-1.2, 8.52, 51.35], [-7.34, 5.62, 49.69], [-4.77, 4.96, 46.77], [-5.5, 7.46, 45.11], [-7.32, 5.65, 43.12], [-4.8, 4.92, 41.13], [-5.54, 7.42, 39.47], [-7.29, 5.68, 36.56], [-4.78, 4.94, 34.89], [-1.18, 8.47, 32.89], [-7.41, 5.58, 30.95], [-4.92, 4.86, 29.24], [-2.19, 4.29, 57.01], [-2.93, 6.79, 55.36], [-0.44, 6.04, 53.33], [-2.28, 4.2, 51.35], [-3.02, 6.7, 49.69], [-0.44, 6.04, 46.77], [-1.18, 8.55, 45.11], [-2.99, 6.73, 43.12], [-0.48, 6.0, 41.13], [-1.22, 8.5, 39.47], [-2.97, 6.76, 36.56], [-0.46, 6.02, 34.89], [-2.35, 4.22, 32.88], [-3.09, 6.68, 30.84], [-0.55, 5.88, 29.24], [-9.76, 6.45, 57.01], [0.31, 3.54, 55.36], [-8.01, 8.2, 53.33], [-9.85, 6.36, 51.35], [0.22, 3.46, 49.69], [-8.01, 8.2, 46.77], [2.06, 5.3, 45.11], [0.25, 3.48, 43.12], [-8.05, 8.16, 41.13], [2.03, 5.26, 39.47], [0.28, 3.51, 36.56], [-8.03, 8.19, 34.89], [-9.84, 6.37, 32.96], [0.18, 3.4, 30.92], [2.71, 2.71, 29.41], [-5.43, 7.53, 57.01], [-6.18, 10.03, 55.36], [-3.68, 9.28, 53.33], [-5.52, 7.44, 51.35], [-6.26, 9.94, 49.69], [-3.69, 9.28, 46.77], [-9.83, 6.38, 45.11], [-6.23, 9.97, 43.12], [-3.72, 9.24, 41.13], [-9.87, 6.34, 39.47], [-6.21, 10.0, 36.56], [-3.7, 9.27, 34.89], [-5.49, 7.39, 32.93], [-6.29, 9.93, 30.97], [-3.86, 9.27, 29.26]], "relaxed_positions_A": [[-4.56, 9.64, 6.99], [-0.86, 6.59, 6.99], [-2.71, 8.11, 7.94], [-5.41, 5.41, 7.99], [-6.7, 4.53, 8.91], [-4.12, 6.28, 8.91], [-4.14, 8.92, 9.9], [-1.27, 7.3, 9.9], [-8.11, 5.41, 10.87], [-0.0, 8.11, 10.86], [-6.19, 3.96, 11.86], [-4.63, 6.86, 11.86], [-1.93, 6.84, 12.86], [-3.48, 9.38, 12.86], [-5.41, 5.41, 13.85], [-2.7, 8.11, 13.85], [-3.98, 7.33, 14.83], [-6.84, 3.48, 14.83], [-1.43, 6.18, 15.82], [-3.98, 10.04, 15.82], [-5.41, 8.11, 16.81], [-2.7, 5.41, 16.81], [-3.48, 6.68, 17.79], [-7.33, 4.13, 17.79], [-4.63, 9.54, 18.78], [-0.78, 6.68, 18.78], [-2.7, 8.11, 19.77], [-5.41, 5.41, 19.77], [-6.68, 4.63, 20.76], [-4.13, 6.18, 20.76], [-4.17, 8.88, 21.76], [-1.24, 7.33, 21.74], [-8.11, 5.39, 22.72], [0.0, 8.11, 22.75], [-6.23, 3.96, 23.72], [-4.57, 6.85, 23.73], [-1.81, 6.82, 24.64], [-3.58, 9.4, 24.7], [-5.41, 5.38, 25.67], [-2.7, 8.08, 25.58], [-3.86, 7.21, 26.59], [-6.93, 3.49, 26.61], [0.85, 4.23, 6.99], [-6.26, 6.59, 6.99], [2.7, 2.7, 7.94], [5.4, 5.41, 7.99], [4.11, 4.53, 8.91], [-9.52, 6.28, 8.91], [1.27, 3.52, 9.9], [-6.68, 7.3, 9.9], [2.7, 5.41, 10.87], [-5.41, 8.11, 10.86], [-6.19, 9.36, 11.86], [0.78, 1.45, 11.86], [-7.33, 6.84, 12.86], [1.93, 3.98, 12.86], [0.0, 0.0, 13.85], [2.7, 2.7, 13.85], [1.43, 1.93, 14.83], [-6.84, 8.89, 14.83], [-6.84, 6.18, 15.82], [1.43, 4.63, 15.82], [0.0, 2.7, 16.81], [-8.11, 5.41, 16.81], [-8.89, 6.68, 17.79], [3.48, 4.13, 17.79], [0.78, 4.13, 18.78], [-6.18, 6.68, 18.78], [2.7, 2.7, 19.77], [0.0, 0.0, 19.77], [4.13, 4.63, 20.76], [-9.54, 6.18, 20.76], [1.25, 3.49, 21.75], [-6.65, 7.32, 21.75], [2.71, 5.42, 22.72], [-5.41, 8.1, 22.77], [-6.23, 9.37, 23.73], [0.84, 1.45, 23.73], [-7.21, 6.81, 24.62], [1.82, 4.01, 24.64], [-10.81, 5.41, 25.7], [-8.1, 8.11, 25.52], [1.56, 1.87, 26.56], [-6.94, 8.94, 26.56], [-4.56, 4.23, 6.99], [-0.86, 1.18, 6.99], [-2.71, 2.7, 7.94], [-0.0, 5.41, 7.99], [-1.3, 4.53, 8.91], [1.29, 6.28, 8.91], [-4.14, 3.52, 9.9], [-1.27, 1.89, 9.9], [-2.71, 5.41, 10.87], [-0.0, 2.7, 10.86], [-0.78, 3.96, 11.86], [0.78, 6.86, 11.86], [-1.93, 1.43, 12.86], [-3.48, 3.98, 12.86], [0.0, 5.41, 13.85], [-2.7, 2.7, 13.85], [1.43, 7.33, 14.83], [-1.43, 3.48, 14.83], [-1.43, 0.78, 15.82], [-3.98, 4.63, 15.82], [0.0, 8.11, 16.81], [2.7, 5.41, 16.81], [1.93, 6.68, 17.79], [-1.93, 4.13, 17.79], [-4.63, 4.13, 18.78], [-0.78, 1.27, 18.78], [-2.7, 2.7, 19.77], [0.0, 5.41, 19.77], [-1.27, 4.63, 20.76], [1.27, 6.18, 20.76], [-4.16, 3.49, 21.74], [-1.24, 1.93, 21.76], [-2.7, 5.41, 22.72], [0.01, 2.71, 22.77], [-0.82, 3.97, 23.73], [0.83, 6.85, 23.72], [-1.81, 1.42, 24.69], [-3.58, 4.0, 24.65], [0.01, 5.44, 25.67], [-2.69, 2.73, 25.58], [1.54, 7.32, 26.61], [-1.53, 3.59, 26.6], [2.14, 5.38, 57.04], [-4.01, 2.47, 55.39], [-1.51, 1.72, 53.36], [2.05, 5.29, 51.38], [-4.09, 2.39, 49.72], [-1.52, 1.72, 46.8], [-2.25, 4.23, 45.14], [-4.06, 2.41, 43.15], [-1.55, 1.68, 41.16], [-2.29, 4.19, 39.5], [-4.04, 2.44, 36.58], [-1.53, 1.71, 34.92], [1.99, 5.3, 32.93], [-4.13, 2.31, 30.87], [-1.56, 1.52, 29.26], [-1.1, 8.62, 57.04], [-7.25, 5.71, 55.39], [-4.76, 4.96, 53.36], [-1.19, 8.53, 51.38], [-7.34, 5.63, 49.72], [-4.76, 4.96, 46.8], [-5.5, 7.47, 45.14], [-7.31, 5.66, 43.15], [-4.79, 4.93, 41.16], [-5.53, 7.43, 39.5], [-7.28, 5.69, 36.58], [-4.78, 4.95, 34.92], [-1.19, 8.47, 32.89], [-7.41, 5.6, 30.96], [-4.91, 4.85, 29.26], [-2.18, 4.3, 57.04], [-2.92, 6.8, 55.39], [-0.43, 6.04, 53.36], [-2.27, 4.21, 51.38], [-3.01, 6.71, 49.72], [-0.43, 6.05, 46.8], [-1.17, 8.55, 45.14], [-2.98, 6.74, 43.15], [-0.47, 6.01, 41.16], [-1.21, 8.51, 39.5], [-2.96, 6.77, 36.58], [-0.45, 6.03, 34.92], [-2.34, 4.21, 32.89], [-3.09, 6.68, 30.88], [-0.55, 5.88, 29.26], [-9.75, 6.46, 57.04], [0.32, 3.55, 55.39], [-8.0, 8.21, 53.36], [-9.84, 6.37, 51.38], [0.23, 3.47, 49.72], [-8.0, 8.21, 46.8], [2.07, 5.31, 45.14], [0.26, 3.49, 43.15], [-8.04, 8.17, 41.16], [2.04, 5.27, 39.5], [0.29, 3.52, 36.58], [-8.02, 8.19, 34.92], [-9.85, 6.36, 32.96], [0.19, 3.4, 30.95], [2.71, 2.7, 29.39], [-5.42, 7.54, 57.04], [-6.17, 10.04, 55.39], [-3.68, 9.29, 53.36], [-5.51, 7.45, 51.38], [-6.25, 9.95, 49.72], [-3.68, 9.29, 46.8], [-9.82, 6.39, 45.14], [-6.23, 9.98, 43.15], [-3.71, 9.25, 41.16], [-9.86, 6.35, 39.5], [-6.2, 10.01, 36.58], [-3.69, 9.28, 34.92], [-5.49, 7.39, 32.94], [-6.29, 9.92, 30.98], [-3.86, 9.26, 29.27]], "largest_force_eV_per_A": 0.059}, "notes_on_the_results": {"warnings": ["Spin–orbit coupling may close or invert Bi₂Te₃'s gap, so its edges may be out by a few tenths of an eV.", "The comparison with measurements had no search of the whole zone, and took every spin–orbit shift from r²SCAN, so it doesn't test how the edges of Bi₂Te₃ are found here."]}, "run_times": ["structure search with the learned potential PET-MAD and D3 (201 atoms): 415 s on 16 vCPUs (AMD EPYC).", "r²SCAN+rVV10 potentials and edges of a bulk crystal in our DFT code, 2 runs (5 to 12 atoms): 6 to 7 s each on 16 vCPUs (AMD EPYC).", "HSE06 band edges of a bulk crystal in our DFT code, 2 runs (5 to 12 atoms): 10 to 15 s each on 16 vCPUs (AMD EPYC, Intel Xeon).", "r²SCAN+rVV10 relaxation of a slab in our DFT code, 3 runs (75 to 201 atoms): 125 to 552 s each on 16 vCPUs (AMD EPYC, Intel Xeon).", "r²SCAN+rVV10 single point of a slab in our DFT code, 3 runs (75 to 201 atoms): 63 to 520 s each on 16 vCPUs (AMD EPYC, Intel Xeon).", "HSE06 band edges of SrWO₄, at listed points and over the zone, in our DFT code (12 atoms): 16 s on 16 vCPUs (AMD EPYC).", "HSE06 band edges of Bi₂Te₃, at listed points and over the zone, in our DFT code (5 atoms): 14 s on 16 vCPUs (AMD EPYC).", "HSE06 band edges of Bi₂Te₃ over the zone, without and with spin–orbit coupling, each started from r²SCAN, in our DFT code (5 atoms): 174 s on 16 vCPUs (Intel Xeon)."]}